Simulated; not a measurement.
{"reaction": "MoI4 + SiH4 → MoH(SiH3)I4", "what": "Oxidative addition in the gas: the metal inserts into the Si–H bond of SiH4.", "about": "One reaction of two uncharged molecules in the gas. The first is a precursor for atomic layer or chemical vapour deposition, a fragment of one or the product of its earlier exchanges, and the other a co-reactant, etchant, by-product or radical that it may meet. Such reactions run where doses overlap, and are only analogues of those on a surface. The reaction was listed by rule, so the same pair may react faster in another way, and its molecules may never have been made. Each is taken as a monomer, though some, such as BH3 and many of Al's, dimerise. Formulas show which atoms are joined, and no multiple bonds.", "method": {"program": "PySCF 2.15.1, in Gaussian basis sets with density fitting. Elements beyond Kr have scalar-relativistic core potentials, and lighter ones no relativity.", "search": "The learned potential OrbMol-v2 searched each molecule's shapes, conformers and spins. It sought the path from random guesses with the bonds half made, and by drawing the free molecules together, and followed each saddle down on both sides. Isomers of one complex are taken to interconvert freely.", "structures": "The lowest few forms of each molecule and the lowest path's saddles were relaxed in ωB97X-D3(BJ), in def2-TZVP with def2-SVP on C and H. So were that path's intermediates, and the reactants' complex and the deepest one where the potential binds them by over 34 kJ/mol, in one whole spin. That functional also gave the harmonic vibrations (by finite differences), the dipoles, the Mayer bond orders and the Hirshfeld charges, whose free atoms are spherical, spin-restricted Hartree–Fock ones.", "energies": "Single points on those structures in def2-TZVPD, with no counterpoise correction. ωB97M-V is the main method, and each molecule has the spin that is lowest in it. Open shells are unrestricted, and so is a singlet saddle, pair's complex or molecule with a partly filled d shell, where ωB97X-D3(BJ) finds that lower. Those states were tested for stability only in that functional, from which the others start. The d⁰ molecules of Cr, Ru and Os were tested too, unless a doubt says otherwise, but are taken as open shells only where all four functionals prefer that by 8 kJ/mol or more, since exact exchange favours it. Other singlet molecules are restricted and untested. r²SCAN has no exact exchange, and usually puts barriers too low. Spin–orbit coupling is left out, but for the levels of free O, OH and halogen atoms, which are from separate first-order PBE0 runs in our DFT code.", "CCSD(T)": "On restricted Hartree–Fock orbitals with a frozen core, in def2-TZVPP, plus MP2's change on going to def2-QZVPP. It isn't extrapolated to a complete basis. Transition metals' outer s and p shells, and the d shells of Ga to Br and In to I, are correlated in these valence bases with no counterpoise correction, which overbinds their saddles and complexes (by up to 26 kJ/mol, or 39%, in a few tests in MP2).", "thermal_terms": "Ideal gases at 1 bar, of rigid rotors with unscaled harmonic vibrations, each in one conformer. The entropy of modes under about 100 cm⁻¹ is damped by Grimme's formula. All the methods share these terms.", "rates": "Transition-state theory from the free reactants over each saddle, with Eckart's tunnelling. That is in series with their meeting, as hard spheres 5 Å across, and with the products' parting, by detailed balance with such a meeting (or for a single product, with its falling apart at kT/h). They're forward rates, in the limit of high pressure, with any complex in a steady state. An error of 10 kJ/mol changes one eightfold at 300 °C. The shared entropies' error can be tenfold too, and isn't in the spread."}, "known_errors": ["Against measurements on small molecules, ωB97M-V missed three of our five marks. Its reaction enthalpies are off by 7 kJ/mol on average (8%) in 27 cases with no transition metal, which passed, and by 20 (24%) in 14 with one, which missed. Its 16 rates of abstraction are off threefold on average, which passed. Its 12 other rates are off twentyfold, and their changes between like cases by 106%, which missed. The worst are its only two of transition metals: Ti(NMe2)4 with NH3 is ten million times too slow, for no known reason, and Fe(CO)4 with H2, which changes spin, 20,000 times too fast. Its 20 activation energies are off by 7 kJ/mol (42%), which missed. In that order CCSD(T), which lacks that Ti case, is off by 6%, 16%, elevenfold, eightfold and 21%. Four more cases have no calculated rate. Nearly all the rates are of silanes and germanes, and none is of Mo, W, Ru, Rh or Ir, nor of an exchange between centres, a silylation, an addition to an oxo or a transfer of O.", "In 47 random cases with a rate, most of them small, a separate search from other random starts gave one over ten times higher in 1 (2%), by 300,000 times, and over ten times lower in 2.", "DFT refines only the potential's lowest saddle for a stage, unless that fails. "], "molecules": {"MoI4": {"spin": "triplet", "other_spins_over_it_kJ_mol": {"singlet, as one determinant that mixes spins (⟨S²⟩ is 1.01 in ωB97M-V), so the pure spin's gap can be twice this": {"ωB97M-V": 33.4, "PW6B95-D3(BJ)": 30.6, "PBE0-D3(BJ)": 33.5, "r²SCAN-D4": 39.8}}, "charges_e": ["Mo +0.34"], "dipole_D": 0.0, "symmetry_number": 12}, "SiH4": {"spin": "singlet", "reacting_bonds": ["Si–H 1.48 Å, order 0.96"], "charges_e": ["Si +0.29"], "dipole_D": 0.0, "symmetry_number": 12}, "MoH(SiH3)I4": {"spin": "singlet", "reacting_bonds": ["Mo–Si 2.57 Å, order 0.78", "Mo–H 1.64 Å, order 0.89"], "charges_e": ["Mo +0.34"], "dipole_D": 1.15, "symmetry_number": 1}}, "the_parted_bond_in_the_product": "Si–H 3.77 Å, order 0.00", "reaction_enthalpy_at_298_K_kJ_mol": {"ωB97M-V": 157.3, "PW6B95-D3(BJ)": 129.6, "PBE0-D3(BJ)": 130.7, "r²SCAN-D4": 139.8, "CCSD(T)": 126.3, "range": "31.0 kJ/mol, 23% of their mean size", "signs": "agree"}, "of_which_zero_point_kJ_mol": 8.0, "reaction_entropy_at_298_K_J_mol_K": -141.3, "ωB97M-V_reaction_free_energy_at_1_bar_kJ_mol": {"100 °C": 209.9, "200 °C": 223.6, "300 °C": 237.0, "400 °C": 250.1}, "paths": [{"whole_spin": "singlet", "tries": 240, "path": "The lowest found. A lower one may exist.", "stages": [{"saddle_between": "an intermediate with both the old and the new bonds and the product, by descents in DFT", "imaginary_mode_cm-1": "33i", "enthalpy_over_the_free_reactants_at_298_K_kJ_mol": {"ωB97M-V": 170.1, "PW6B95-D3(BJ)": 143.1, "PBE0-D3(BJ)": 139.0, "r²SCAN-D4": 148.2, "CCSD(T)": 136.1, "range": "34.0 kJ/mol, 23% of their mean size", "signs": "agree"}, "of_which_zero_point_kJ_mol": 6.1, "entropy_at_298_K_J_mol_K": -147.1, "parting": ["Si–H 3.55 Å, order 0.00"], "forming": ["Mo–Si 2.58 Å, order 0.85", "Mo–H 1.63 Å, order 0.81"], "charge_on_the_first_reactants_atoms_e": 0.11, "structure_Å": "Mo 0.00 0.00 0.00; I -0.67 -2.38 0.78; I 0.35 1.59 -2.06; I 2.21 1.17 0.81; I -2.15 1.11 0.73; Si 0.14 -1.47 -2.11; H 1.16 -1.03 -3.10; H 0.45 -2.90 -1.86; H -1.23 -1.36 -2.66; H 0.88 -0.60 1.24"}]}, {"whole_spin": "triplet", "tries": 240, "path": "None was found, which doesn't show that the reaction is slow.", "lowest_complexes_found": [{"what": "the reactants' complex", "enthalpy_over_the_free_reactants_at_298_K_kJ_mol": {"ωB97M-V": -4.9, "PW6B95-D3(BJ)": -8.9, "PBE0-D3(BJ)": -6.9, "r²SCAN-D4": -0.9, "range": "8.0 kJ/mol, of values near zero", "signs": "too near zero to tell"}, "entropy_at_298_K_J_mol_K": -91.1, "parting": ["Si–H 1.48 Å, order 0.94"], "forming": ["Mo–Si 4.42 Å, order 0.00", "Mo–H 3.45 Å, order 0.00"], "charge_on_the_first_reactants_atoms_e": 0.06, "spin_on_them": 2.0}]}], "rates": {"whole_spin": "singlet", "caution": "Some of these results are doubtful; see the notes after them.", "°C": [100, 200, 300, 400], "log10_rate_constant_cm3_per_molecule_and_s": {"ωB97M-V": [-37.9, -32.6, -29.1, -26.6], "PW6B95-D3(BJ)": [-34.1, -29.6, -26.6, -24.5], "PBE0-D3(BJ)": [-33.5, -29.2, -26.3, -24.2], "r²SCAN-D4": [-34.8, -30.2, -27.1, -25.0], "CCSD(T)": [-33.1, -28.8, -26.0, -24.0], "range": [4.8, 3.8, 3.1, 2.6]}, "ωB97M-V_log10_chance_per_collision": [-28.5, -23.2, -19.8, -17.3], "ωB97M-V_limited_at_300_°C_by": "a saddle", "ωB97M-V_tunnelling_factor_at_the_highest_saddle": [1.0, 1.0, 1.0, 1.0], "notes_on_the_results": {"caution": ["The triplet path has no rate, and may lie lower, so the real rate may be far higher than the one given."]}}, "doubts": ["A single product has to lose its energy in collisions, so at a reactor's low pressure the rate can be far lower, or the product may fall apart in another way.", "Some of these results are doubtful; see the notes after them."], "notes_on_the_results": {"doubts": ["In ωB97X-D3(BJ) MoH(SiH3)I4 has a singlet form at least 59 kJ/mol lower, in which a new H–Si bond has formed, so it may not last.", "In DFT the singlet path stops at an intermediate, and the rest of the way wasn't followed, so a higher saddle may have been missed.", "The rate is the singlet path's, which the reactants in their lowest spins can reach only by a change of spin. That crossing wasn't calculated, and can make it far slower.", "The triplet path has no rate, and may lie lower, so the real rate may be far higher than the one given."]}, "run_times": ["search over shapes, conformers and spins, with the learned potential OrbMol-v2, 3 runs (5 to 10 atoms): 13 to 29 s each on 4 vCPUs (AMD EPYC, Intel Xeon).", "ωB97X-D3(BJ) relaxations and vibrations, and single points in four functionals, in PySCF (5 atoms): 7,653 s on 16 vCPUs (AMD EPYC).", "ωB97X-D3(BJ) relaxations and vibrations, and single points in four functionals, in PySCF (5 atoms): 24 s on 4 vCPUs (AMD EPYC).", "ωB97X-D3(BJ) relaxations and vibrations, and single points in four functionals, in PySCF (10 atoms): 3,024 s on 8 vCPUs (AMD EPYC).", "search for a reaction's path, with the learned potential OrbMol-v2, 4 runs (10 atoms): 167 to 486 s each on 16 vCPUs (AMD EPYC, Intel Xeon).", "ωB97X-D3(BJ) saddle search and vibrations, and single points in four functionals, in PySCF (10 atoms): 4,836 s on 8 vCPUs (AMD EPYC).", "CCSD(T) in a triple-zeta basis, and MP2 in that and a quadruple-zeta one, in PySCF, 3 runs (5 to 10 atoms): 3,716 to 5,067 s each on 32 vCPUs (AMD EPYC).", "ωB97X-D3(BJ) relaxation of a complex, its vibrations, and single points in four functionals, in PySCF (10 atoms): 2,648 s on 8 vCPUs (AMD EPYC).", "CCSD(T) in a triple-zeta basis, and MP2 in that and a quadruple-zeta one, in PySCF (5 atoms): 38 s on 4 vCPUs (AMD EPYC)."]}